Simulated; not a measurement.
{"formula": "BaN", "space_group": "C2/m", "property": "band gap", "method": {"name": "HSE06, without phonons or spin–orbit coupling", "program": "our DFT code", "known_error": "We have no test on such magnets, and in our tests on 44 magnetic insulators of 3d metals HSE06 missed the measured gap by 0.7 eV on average."}, "notes": ["Whether the gap is direct is judged in the zone of the magnetic cell, which is twice as large as the crystal's primitive cell and folds its bands.", "The remaining notes are on the crystal's structure and ground state.", "r²SCAN+rVV10 can choose the wrong magnetic order, or give one to a crystal that really has none."], "caution": "The crystal's structure or ground state is in some doubt; see the notes after the results.", "values": {"band_gap_eV": 1.25, "gap_type": "indirect", "least_direct_gap_eV": 1.31, "sizes_of_the_largest_moments_within_atomic_spheres_μB": {"N": 0.24}}, "structure": {"cell": {"a": 14.244, "b": 3.953, "c": 6.813, "beta": 91.01}, "sites": [["Ba", "4i", 0.1443, 0, 0.4104], ["Ba", "4i", 0.3577, 0, 0.0912], ["N", "4i", 0.238, 0, 0.7521], ["N", "4i", 0.4846, 0, 0.4151]], "relaxed_in": "r²SCAN+rVV10", "starting_structure": "a guess, made by putting other elements into another crystal's structure, and relaxing or resizing it with learned potentials"}, "ground_state": {"method": "r²SCAN+rVV10", "program": "our DFT code", "energy_above_hull_meV_per_atom": 22, "band_gap_eV": 0.66, "magnetic_order": "antiferromagnetic"}, "notes_on_the_results": {"notes": ["The remaining notes are on the crystal's structure and ground state.", "Only estimates put some other structures of this formula higher, so one may still be lower. They rest partly on a stored DFT result in VASP's r²SCAN, shifted by a fit to the scale of our DFT code's r²SCAN+rVV10, and partly on a structure that a learned potential relaxed, and DFT didn't."]}, "run_times": {"this_property": ["Our DFT code, HSE06 single point with band energies (16 atoms, 3×3×3 k-mesh, bands at 10 k-points, spin-polarised): 53 s on 16 vCPUs (AMD EPYC)."]}}